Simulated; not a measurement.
{"series": "Reactions of MoOCl4, by its Mo–O, at models of a dielectric's sites", "what_changes": "the site", "about": "These values are gathered from the members' own records, and the series may have further members that aren't given here. A pair of members is compared in the methods that have both. The methods disagree on it if two put it in opposite orders, each by more than any stated margin, and it's otherwise too close to tell if one is within that margin. Signs are counted likewise. A percentage is null where the mean size is within the margin. Agreement between methods doesn't show that they're right.", "quantities": [{"quantity": "the reaction's enthalpy at 298 K, in kJ/mol", "methods_and_checks": ["Single points in def2-TZVPD in PySCF, on ωB97X-D3(BJ) structures (or in a few cases ωB97X-V's) that the learned potential OrbMol-v2 proposed, with harmonic thermal terms. Each is one reaction of free molecules in the gas, which was listed by rule, and the pair may react faster in another way. Against measurements on small molecules, ωB97M-V missed three of our five marks. Its reaction enthalpies are off by 7 kJ/mol on average (8%) in 27 cases with no transition metal, which passed, and by 20 (24%) in 14 with one, which missed. Its 16 rates of abstraction are off threefold on average, which passed. Its 12 other rates are off twentyfold, and their changes between like cases by 106%, which missed. The worst are its only two of transition metals: Ti(NMe2)4 with NH3 is ten million times too slow, for no known reason, and Fe(CO)4 with H2, which changes spin, 20,000 times too fast. Its 20 activation energies are off by 7 kJ/mol (42%), which missed. In that order CCSD(T), which lacks that Ti case, is off by 6%, 16%, elevenfold, eightfold and 21%. Four more cases have no calculated rate. Nearly all the rates are of silanes and germanes, and none is of Mo, W, Ru, Rh or Ir, nor of an exchange between centres, a silylation, an addition to an oxo or a transfer of O. The second reactant is a small molecule that stands for one site of a surface, and its other groups only cap the bonds that would go on into the solid. It's free in the gas, so it lacks the solid's stiffness, crowding and neighbouring sites, and a cap that bends round and binds can set a value or a trend. Each molecule is taken as a monomer, though some dimerise, as many of Al's do. No site's model was checked against a measurement on a surface. So a small difference between two sites may be chance."], "members": [{"member": "a chloride (silica, as SiCl(OSiH3)3), at its Si–Cl: MoOCl4 + SiCl(OSiH3)3 → Mo(OSi(OSiH3)3)Cl5", "ωB97M-V": 39.1, "PW6B95-D3(BJ)": 6.2, "PBE0-D3(BJ)": 16.6, "r²SCAN-D4": 7.1}, {"member": "a fluoride (silica, as SiF(OSiH3)3), at its Si–F: MoOCl4 + SiF(OSiH3)3 → Mo(OSi(OSiH3)3)Cl4F", "ωB97M-V": 61.0, "PW6B95-D3(BJ)": 41.4, "PBE0-D3(BJ)": 45.5, "r²SCAN-D4": 29.8}, {"member": "a geminal silanol (silica, as Si(OH)2(OSiH3)2), at its H–OSi(OH)(OSiH3)2: MoOCl4 + Si(OH)2(OSiH3)2 → Mo(OSi(OH)(OSiH3)2)(OH)Cl4", "ωB97M-V": 29.1, "PW6B95-D3(BJ)": 9.0, "PBE0-D3(BJ)": 14.8, "r²SCAN-D4": 3.4}, {"member": "a hydride (silica, as SiH(OSiH3)3), at its Si–H: MoOCl4 + SiH(OSiH3)3 → MoH(OSi(OSiH3)3)Cl4", "note": "Its own record has doubts.", "ωB97M-V": -46.0, "PW6B95-D3(BJ)": -47.9, "PBE0-D3(BJ)": -44.3, "r²SCAN-D4": -33.0}, {"member": "a hydroperoxide (silica, as Si(OOH)(OSiH3)3), at its H–OOSi(OSiH3)3: MoOCl4 + Si(OOH)(OSiH3)3 → Mo(OOSi(OSiH3)3)(OH)Cl4", "note": "In the product the new group has bent back and binds the metal again (Mo–O 2.12 Å, order 0.41), which lowers its enthalpy and entropy. A surface may not allow that, unless it's by a neighbouring group of the site itself.", "ωB97M-V": 28.9, "PW6B95-D3(BJ)": 17.4, "PBE0-D3(BJ)": 27.2, "r²SCAN-D4": 9.4}, {"member": "a lone silanol (silica, as Si(OH)(OSiH3)3), at its H–OSi(OSiH3)3: MoOCl4 + Si(OH)(OSiH3)3 → Mo(OSi(OSiH3)3)(OH)Cl4", "ωB97M-V": 27.7, "PW6B95-D3(BJ)": 7.3, "PBE0-D3(BJ)": 13.0, "r²SCAN-D4": 2.8}, {"member": "a lone silanol, in its smallest model (silica, as SiH3OH), at its H–OSiH3: MoOCl4 + SiH3OH → Mo(OSiH3)(OH)Cl4", "ωB97M-V": 37.0, "PW6B95-D3(BJ)": 22.6, "PBE0-D3(BJ)": 23.1, "r²SCAN-D4": 8.4}, {"member": "a methoxy group (silica, as Si(OCH3)(OSiH3)3), at its Si–OCH3: MoOCl4 + Si(OCH3)(OSiH3)3 → Mo(OSi(OSiH3)3)(CH3O)Cl4", "ωB97M-V": -11.5, "PW6B95-D3(BJ)": -36.9, "PBE0-D3(BJ)": -29.9, "r²SCAN-D4": -40.2}, {"member": "a methyl (a low-k SiOCH, as Si(CH3)(OSiH3)3), at its Si–CH3: MoOCl4 + Si(CH3)(OSiH3)3 → Mo(OSi(OSiH3)3)(CH3)Cl4", "note": "In the product the new group has bent back and binds the metal again (Mo–H 2.40 Å, order 0.12), which lowers its enthalpy and entropy. A surface may not allow that, unless it's by a neighbouring group of the site itself. Its own record has other doubts.", "ωB97M-V": 10.3, "PW6B95-D3(BJ)": 1.4, "PBE0-D3(BJ)": 11.8, "r²SCAN-D4": 19.5}, {"member": "a pair of neighbouring silanols (silica, as HOSiH2OSiH2OH), at its H–OSiH2OSiH2OH: MoOCl4 + HOSiH2OSiH2OH → Mo(OSiH2OSiH2OH)(OH)Cl4", "ωB97M-V": 17.7, "PW6B95-D3(BJ)": 6.2, "PBE0-D3(BJ)": 3.1, "r²SCAN-D4": -9.0}, {"member": "a phenolic hydroxyl (an oxidised carbon mask, or a resist, as C6H5OH), at its H–OC6H5: MoOCl4 + C6H5OH → Mo(OC6H5)(OH)Cl4", "ωB97M-V": 34.0, "PW6B95-D3(BJ)": 13.1, "PBE0-D3(BJ)": 12.7, "r²SCAN-D4": -5.1}, {"member": "a silanol beside a fluoride (silica, as SiF(OH)(OSiH3)2), at its H–OSiF(OSiH3)2: MoOCl4 + SiF(OH)(OSiH3)2 → Mo(OSiF(OSiH3)2)(OH)Cl4", "ωB97M-V": 34.4, "PW6B95-D3(BJ)": 14.9, "PBE0-D3(BJ)": 20.2, "r²SCAN-D4": 8.4}, {"member": "a silanol beside a methyl (a low-k SiOCH, as Si(OH)(CH3)(OSiH3)2), at its H–OSi(CH3)(OSiH3)2: MoOCl4 + Si(OH)(CH3)(OSiH3)2 → Mo(OSi(CH3)(OSiH3)2)(OH)Cl4", "ωB97M-V": 21.0, "PW6B95-D3(BJ)": 1.6, "PBE0-D3(BJ)": 7.0, "r²SCAN-D4": -3.3}, {"member": "an E′ centre, which is a threefold Si with an unpaired electron (silica, as Si(OSiH3)3): MoOCl4 + Si(OSiH3)3 → MoCl4 + Si(O)(OSiH3)3 (MoCl4 as a triplet)", "note": "The pair has a bound form at -373 kJ/mol in ωB97M-V, far under both the free reactants and the products. Unless only a cap holds that, the molecule may stay on the site instead, or react in another way. Its own record has other doubts.", "ωB97M-V": -83.7, "PW6B95-D3(BJ)": -54.5, "PBE0-D3(BJ)": -47.9, "r²SCAN-D4": -3.8}, {"member": "an amino group on oxide (silicon oxynitride, as Si(NH2)(OSiH3)3), at its H–NHSi(OSiH3)3: MoOCl4 + Si(NH2)(OSiH3)3 → Mo(NHSi(OSiH3)3)(OH)Cl4", "ωB97M-V": 59.5, "PW6B95-D3(BJ)": 43.1, "PBE0-D3(BJ)": 47.5, "r²SCAN-D4": 45.6}, {"member": "an amino group on oxide (silicon oxynitride, as Si(NH2)(OSiH3)3), at its Si–NH2: MoOCl4 + Si(NH2)(OSiH3)3 → Mo(OSi(OSiH3)3)(NH2)Cl4", "ωB97M-V": -6.7, "PW6B95-D3(BJ)": -25.7, "PBE0-D3(BJ)": -16.6, "r²SCAN-D4": -19.9}, {"member": "boron's hydroxyl (silica, as B(OH)(OSiH3)2), at its H–OB(OSiH3)2: MoOCl4 + B(OH)(OSiH3)2 → Mo(OB(OSiH3)2)(OH)Cl4", "ωB97M-V": 66.6, "PW6B95-D3(BJ)": 55.8, "PBE0-D3(BJ)": 57.0, "r²SCAN-D4": 44.8}], "agreement": {"margin": 4.0, "all methods": {"on_each_member's_sign": {"agree": 10, "disagree": 2, "too_close_to_tell": 5}, "on_each_pair's_order": {"agree": 95, "disagree": 23, "too_close_to_tell": 18}}, "PW6B95-D3(BJ) against ωB97M-V": {"on_each_member's_sign": {"agree": 15, "disagree": 0, "too_close_to_tell": 2}, "on_each_pair's_order": {"agree": 116, "disagree": 4, "too_close_to_tell": 16}, "mean_difference": -14.3, "mean_absolute_difference_as_percent_of_the_mean_size": 49.1, "mean_absolute_difference_in_changes_between_members_as_percent_of_their_mean_size": 30.6}, "PBE0-D3(BJ) against ωB97M-V": {"on_each_member's_sign": {"agree": 16, "disagree": 0, "too_close_to_tell": 1}, "on_each_pair's_order": {"agree": 111, "disagree": 6, "too_close_to_tell": 19}, "mean_difference": -9.27, "mean_absolute_difference_as_percent_of_the_mean_size": 38.4, "mean_absolute_difference_in_changes_between_members_as_percent_of_their_mean_size": 30.6}, "r²SCAN-D4 against ωB97M-V": {"on_each_member's_sign": {"agree": 11, "disagree": 2, "too_close_to_tell": 4}, "on_each_pair's_order": {"agree": 100, "disagree": 17, "too_close_to_tell": 19}, "mean_difference": -14.9, "mean_absolute_difference_as_percent_of_the_mean_size": 74.5, "mean_absolute_difference_in_changes_between_members_as_percent_of_their_mean_size": 60.1}}}, {"quantity": "the enthalpy of the fastest path's highest saddle over the free reactants at 298 K, in kJ/mol", "methods_and_checks": ["Single points in def2-TZVPD in PySCF, on ωB97X-D3(BJ) structures (or in a few cases ωB97X-V's) that the learned potential OrbMol-v2 proposed, with harmonic thermal terms. Each is one reaction of free molecules in the gas, which was listed by rule, and the pair may react faster in another way. Against measurements on small molecules, ωB97M-V missed three of our five marks. Its reaction enthalpies are off by 7 kJ/mol on average (8%) in 27 cases with no transition metal, which passed, and by 20 (24%) in 14 with one, which missed. Its 16 rates of abstraction are off threefold on average, which passed. Its 12 other rates are off twentyfold, and their changes between like cases by 106%, which missed. The worst are its only two of transition metals: Ti(NMe2)4 with NH3 is ten million times too slow, for no known reason, and Fe(CO)4 with H2, which changes spin, 20,000 times too fast. Its 20 activation energies are off by 7 kJ/mol (42%), which missed. In that order CCSD(T), which lacks that Ti case, is off by 6%, 16%, elevenfold, eightfold and 21%. Four more cases have no calculated rate. Nearly all the rates are of silanes and germanes, and none is of Mo, W, Ru, Rh or Ir, nor of an exchange between centres, a silylation, an addition to an oxo or a transfer of O. The second reactant is a small molecule that stands for one site of a surface, and its other groups only cap the bonds that would go on into the solid. It's free in the gas, so it lacks the solid's stiffness, crowding and neighbouring sites, and a cap that bends round and binds can set a value or a trend. Each molecule is taken as a monomer, though some dimerise, as many of Al's do. No site's model was checked against a measurement on a surface. So a small difference between two sites may be chance."], "members": [{"member": "a chloride (silica, as SiCl(OSiH3)3), at its Si–Cl: MoOCl4 + SiCl(OSiH3)3 → Mo(OSi(OSiH3)3)Cl5", "ωB97M-V": 118.9, "PW6B95-D3(BJ)": 93.5, "PBE0-D3(BJ)": 103.4, "r²SCAN-D4": 97.7}, {"member": "a fluoride (silica, as SiF(OSiH3)3), at its Si–F: MoOCl4 + SiF(OSiH3)3 → Mo(OSi(OSiH3)3)Cl4F", "ωB97M-V": 123.8, "PW6B95-D3(BJ)": 108.8, "PBE0-D3(BJ)": 117.6, "r²SCAN-D4": 103.7}, {"member": "a geminal silanol (silica, as Si(OH)2(OSiH3)2), at its H–OSi(OH)(OSiH3)2: MoOCl4 + Si(OH)2(OSiH3)2 → Mo(OSi(OH)(OSiH3)2)(OH)Cl4", "ωB97M-V": 98.9, "PW6B95-D3(BJ)": 83.2, "PBE0-D3(BJ)": 81.9, "r²SCAN-D4": 66.6}, {"member": "a hydride (silica, as SiH(OSiH3)3), at its Si–H: MoOCl4 + SiH(OSiH3)3 → MoH(OSi(OSiH3)3)Cl4", "note": "Its own record has doubts.", "ωB97M-V": 83.0, "PW6B95-D3(BJ)": 77.2, "PBE0-D3(BJ)": 81.1, "r²SCAN-D4": 86.4}, {"member": "a hydroperoxide (silica, as Si(OOH)(OSiH3)3), at its H–OOSi(OSiH3)3: MoOCl4 + Si(OOH)(OSiH3)3 → Mo(OOSi(OSiH3)3)(OH)Cl4", "note": "The highest saddle is also held by another of the model's groups (Mo–O 2.18 Å, order 0.36). Unless that is a neighbouring group of the site itself, a surface may not offer it, so the saddle may lie too low.", "ωB97M-V": 100.4, "PW6B95-D3(BJ)": 86.3, "PBE0-D3(BJ)": 93.6, "r²SCAN-D4": 73.4}, {"member": "a lone silanol (silica, as Si(OH)(OSiH3)3), at its H–OSi(OSiH3)3: MoOCl4 + Si(OH)(OSiH3)3 → Mo(OSi(OSiH3)3)(OH)Cl4", "ωB97M-V": 95.6, "PW6B95-D3(BJ)": 78.0, "PBE0-D3(BJ)": 78.0, "r²SCAN-D4": 65.1}, {"member": "a lone silanol, in its smallest model (silica, as SiH3OH), at its H–OSiH3: MoOCl4 + SiH3OH → Mo(OSiH3)(OH)Cl4", "ωB97M-V": 104.5, "PW6B95-D3(BJ)": 91.1, "PBE0-D3(BJ)": 87.4, "r²SCAN-D4": 71.0}, {"member": "a methoxy group (silica, as Si(OCH3)(OSiH3)3), at its Si–OCH3: MoOCl4 + Si(OCH3)(OSiH3)3 → Mo(OSi(OSiH3)3)(CH3O)Cl4", "ωB97M-V": 64.7, "PW6B95-D3(BJ)": 46.6, "PBE0-D3(BJ)": 52.8, "r²SCAN-D4": 40.1}, {"member": "a methyl (a low-k SiOCH, as Si(CH3)(OSiH3)3), at its Si–CH3: MoOCl4 + Si(CH3)(OSiH3)3 → Mo(OSi(OSiH3)3)(CH3)Cl4", "note": "Its own record has doubts.", "ωB97M-V": 205.3, "PW6B95-D3(BJ)": 190.2, "PBE0-D3(BJ)": 202.0, "r²SCAN-D4": 195.9}, {"member": "a pair of neighbouring silanols (silica, as HOSiH2OSiH2OH), at its H–OSiH2OSiH2OH: MoOCl4 + HOSiH2OSiH2OH → Mo(OSiH2OSiH2OH)(OH)Cl4", "note": "The proton passes straight from the first OH. "}, {"member": "a phenolic hydroxyl (an oxidised carbon mask, or a resist, as C6H5OH), at its H–OC6H5: MoOCl4 + C6H5OH → Mo(OC6H5)(OH)Cl4", "ωB97M-V": 109.7, "PW6B95-D3(BJ)": 92.7, "PBE0-D3(BJ)": 88.7, "r²SCAN-D4": 70.4}, {"member": "a silanol beside a fluoride (silica, as SiF(OH)(OSiH3)2), at its H–OSiF(OSiH3)2: MoOCl4 + SiF(OH)(OSiH3)2 → Mo(OSiF(OSiH3)2)(OH)Cl4", "ωB97M-V": 98.5, "PBE0-D3(BJ)": 81.3, "r²SCAN-D4": 67.9}, {"member": "a silanol beside a methyl (a low-k SiOCH, as Si(OH)(CH3)(OSiH3)2), at its H–OSi(CH3)(OSiH3)2: MoOCl4 + Si(OH)(CH3)(OSiH3)2 → Mo(OSi(CH3)(OSiH3)2)(OH)Cl4", "ωB97M-V": 94.5, "PW6B95-D3(BJ)": 76.8, "PBE0-D3(BJ)": 77.6, "r²SCAN-D4": 64.0}, {"member": "an amino group on oxide (silicon oxynitride, as Si(NH2)(OSiH3)3), at its H–NHSi(OSiH3)3: MoOCl4 + Si(NH2)(OSiH3)3 → Mo(NHSi(OSiH3)3)(OH)Cl4", "ωB97M-V": 142.4, "PW6B95-D3(BJ)": 123.4, "PBE0-D3(BJ)": 121.1, "r²SCAN-D4": 112.6}, {"member": "an amino group on oxide (silicon oxynitride, as Si(NH2)(OSiH3)3), at its Si–NH2: MoOCl4 + Si(NH2)(OSiH3)3 → Mo(OSi(OSiH3)3)(NH2)Cl4", "ωB97M-V": 81.3, "PW6B95-D3(BJ)": 65.0, "PBE0-D3(BJ)": 70.9, "r²SCAN-D4": 64.5}, {"member": "boron's hydroxyl (silica, as B(OH)(OSiH3)2), at its H–OB(OSiH3)2: MoOCl4 + B(OH)(OSiH3)2 → Mo(OB(OSiH3)2)(OH)Cl4", "ωB97M-V": 124.7, "PW6B95-D3(BJ)": 112.3, "PBE0-D3(BJ)": 108.6, "r²SCAN-D4": 93.0}]}]}